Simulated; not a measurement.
{"formula": "Sr2Sb2S5", "space_group": "P2_1/c", "property": "Bader charges", "method": {"name": "r²SCAN+rVV10, with Bader's analysis of the density", "program": "our DFT code", "known_error": "In our tests on over 100 crystals, our DFT code's and VASP's mean charges of an element differed by 0.01 e in the median, and by about 0.3 e at most, in perchlorates, where our DFT code's match a calculation with all the electrons."}, "notes": ["Sites are numbered by element in the order of the structure's list, and are given only where an element's atoms differ by 0.05 e or more.", "A Bader charge is not an oxidation state: in a salt it's usually smaller, and in an alloy it also counts how the atoms share the space.", "Our own script averages the atoms' charges, and gives any maximum of the density on a bond between two like atoms of a non-metal or metalloid to those atoms.", "The values leave out spin–orbit coupling.", "The remaining notes are on the crystal's structure and ground state.", "The gap in r²SCAN+rVV10 is typically 20 to 30% too narrow, by our tests."], "values": {"mean_charges_e": {"Sr": 1.55, "Sb": 1.2, "S": -1.1}, "charges_of_unlike_sites_e": {"Sb1": 1.17, "Sb2": 1.23, "S1": -1.17, "S2": -1.16, "S3": -1.06, "S4": -1.14, "S5": -0.99}, "mean_basin_volumes_Å3": {"Sr": 18.9, "Sb": 26.6, "S": 31.8}}, "structure": {"cell": {"a": 15.493, "b": 5.901, "c": 11.742, "beta": 110.46}, "sites": [["Sr", "4e", 0.1057, 0.1983, 0.3127], ["Sr", "4e", 0.3351, 0.2208, 0.1682], ["Sb", "4e", 0.1307, 0.7478, 0.5741], ["Sb", "4e", 0.3876, 0.6497, 0.9548], ["S", "4e", 0.1011, 0.7006, 0.2652], ["S", "4e", 0.1221, 0.1668, 0.0664], ["S", "4e", 0.2991, 0.7221, 0.1581], ["S", "4e", 0.3073, 0.2089, 0.4063], ["S", "4e", 0.4998, 0.0173, 0.6479]], "relaxed_in": "r²SCAN+rVV10", "starting_structure": "a guess, made by putting other elements into another crystal's structure, and relaxing or resizing it with learned potentials"}, "ground_state": {"method": "r²SCAN+rVV10", "program": "our DFT code", "energy_above_hull_meV_per_atom": 2, "magnetic_order": "none"}, "run_times": {"this_property": ["Our DFT code, r²SCAN+rVV10 single point with Bader charges (36 atoms, 50 k-points): 39 s on 16 vCPUs (AMD EPYC)."]}}